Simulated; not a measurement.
{"series": "Pairs of N on a site of O with a defect on a site of O in polar Hf0.5Zr0.5O2 with its cations ordered, at the charge +1", "what_changes": "the partner", "about": "These values are gathered from the members' own records, and the series may have further members that aren't given here. A pair of members is compared in the methods that have both. The methods disagree on it if two put it in opposite orders, each by more than any stated margin, and it's otherwise too close to tell if one is within that margin. Signs are counted likewise. A percentage is null where the mean size is within the margin. Agreement between methods doesn't show that they're right.", "quantities": [{"quantity": "the relaxation volume with the Fermi level tied to the conduction band's edge, in Å³", "methods_and_checks": ["Plane-wave PAW DFT, from supercells' stresses, with each method on its own lattice. Against measurements, and as a share of their mean size, HSE06 missed the volumes of 12 dopants in Si, Ge, GaAs and diamond by 20% on average, the pressure shifts of 16 levels in Si, Ge, GaAs and InP by 19%, and the traceless dipoles of 6 defects in Si and diamond by 26%, with every clear sign right. Most of those levels' shifts are largely the band's own. No other host was checked, and so no oxide or nitride."], "members": [{"member": "C on a site of O", "HSE06": 7.7, "DD-r²SCAN": 7.6, "r²SCAN": 7.6}, {"member": "N on a site of O", "HSE06": 7.4, "DD-r²SCAN": 7.8, "r²SCAN": 7.9}, {"member": "a vacancy of O", "HSE06": 3.2, "DD-r²SCAN": 3.8, "r²SCAN": 3.8}], "agreement": {"margin": 0.7, "all methods": {"on_each_member's_sign": {"agree": 3, "disagree": 0}, "on_each_pair's_order": {"agree": 2, "disagree": 0, "too_close_to_tell": 1}}, "DD-r²SCAN against HSE06": {"on_each_member's_sign": {"agree": 3, "disagree": 0}, "on_each_pair's_order": {"agree": 2, "disagree": 0, "too_close_to_tell": 1}, "mean_difference": 0.3, "mean_absolute_difference_as_percent_of_the_mean_size": 6.0, "mean_absolute_difference_in_changes_between_members_as_percent_of_their_mean_size": 15.6}, "r²SCAN against HSE06": {"on_each_member's_sign": {"agree": 3, "disagree": 0}, "on_each_pair's_order": {"agree": 2, "disagree": 0, "too_close_to_tell": 1}, "mean_difference": 0.333, "mean_absolute_difference_as_percent_of_the_mean_size": 6.6, "mean_absolute_difference_in_changes_between_members_as_percent_of_their_mean_size": 15.6}}}]}